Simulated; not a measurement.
{"formula": "Ti2Mn3Al", "space_group": "P6_3/mmc", "property": "orbital make-up of the electronic states", "method": {"name": "r²SCAN, with Löwdin's projections of the states", "program": "our DFT code", "known_error": "In our tests on 61 crystals, our DFT code and VASP agreed within 0.05 eV on a centre and 1 point on a share nine times in ten, but another choice of orbitals often changes a share by 10 to 60% of itself, and typically moves a centre by 0.1 eV, or by 0.3 for an early metal's d and 0.7 for a metal's p."}, "notes": ["Our DFT code projects the states on free atoms' orbitals, made orthogonal by Löwdin's method, and our own script averages over energy, so counts and shares are approximate.", "A shell's centre is the mean energy of the middle 80% of its filled states, over all its element's atoms, and its marks are the means around their 10% and 90% points. Its count includes its share of the bonds, so a formally empty shell has one too.", "Energies are from the Fermi level, and states are counted down to −12 eV, or −17 for Ti 3d and Al 3p. A shell may have gaps between its marks, so its centre is a mean and needn't be a level. Weight in a distant band can pull a mark far out, and the centre too.", "Densities of states are of both spins, and are converged to about 5%, except beside narrow peaks and in dips. Those at the Fermi level are averaged over about 0.1 eV, so beside a steep edge they take in its tail.", "The rest of the states lies in shells that aren't named, such as most elements' outer s, or in no orbital, as between the atoms. Most metals' empty p shells aren't projected on, so their neighbours' counts and shares take in part of that weight.", "The remaining notes are on the crystal's structure and ground state.", "A non-collinear magnetic order, of which none was calculated, may be lower.", "r²SCAN can give a metal moments that are too large, or that the real one lacks, and can choose the wrong order."], "caution": "The crystal's structure or ground state is in some doubt; see the notes after the results.", "values": {"filled_shells": {"Ti 3d": {"electrons_per_atom": 2.9, "centre_eV": -1.3, "lower_mark_eV": -3.7, "upper_mark_eV": -0.2}, "Mn 3d": {"electrons_per_atom": 5.7, "centre_eV": -2.68, "lower_mark_eV": -4.0, "upper_mark_eV": -0.8}, "Al 3p": {"electrons_per_atom": 2.8, "centre_eV": -2.91, "lower_mark_eV": -5.2, "upper_mark_eV": -0.7}}, "states_at_the_fermi_level_per_eV_per_atom": 0.78, "mean_states_per_eV_per_atom_in_ranges_from_the_fermi_level": {"−1.5 to 0 eV": 1.0, "−0.3 to 0 eV": 0.98, "0 to 0.3 eV": 0.77, "0 to 1.5 eV": 1.12}, "shares_at_the_fermi_level_percent": {"Ti 3d": 45, "Mn 3d": 35, "Al 3p": 5, "the rest": 14}, "states_at_the_fermi_level_per_eV_per_atom_of_its_element": {"Ti 3d": 1.05, "Mn 3d": 0.55, "Al 3p": 0.25}}, "structure": {"cell": {"a": 4.994, "c": 8.134}, "sites": [["Ti", "4f", "1/3", "2/3", 0.0681], ["Mn", "6h", 0.8273, 0.6546, 0.25], ["Al", "2a", 0, 0, 0]], "relaxed_in": "r²SCAN", "starting_structure": "a guess, made by putting other elements into a known structure and scaling its cell"}, "ground_state": {"method": "r²SCAN", "program": "our DFT code", "energy_above_hull_meV_per_atom": 50, "magnetic_order": "antiferromagnetic"}, "notes_on_the_results": {"notes": ["Within 1.5 eV of the Fermi level the density of states, per eV and atom and averaged over about 0.1 eV, is highest (1.82) at +0.95 eV. Within 1.5 eV of the Fermi level it is lowest (0.60) at +0.40 eV.", "The remaining notes are on the crystal's structure and ground state.", "In its magnetic order, a distortion strains the crystal by up to 3.0% and shifts atoms by up to 0.04 Å, which is averaged out in the structure that is given."]}, "run_times": {"this_property": ["Our DFT code, r²SCAN single point with density of states (12 atoms, 320 k-points, 1,800-point k-mesh for the density of states, spin-polarised): 1.7 min on 16 vCPUs (AMD EPYC)."]}}